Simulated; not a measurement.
{"material": "P-3m1 Nd₂O₃(0001) on R-3m Sr₂NI(0001)", "family": "junctions of semiconductors and insulators", "design": {"substrate": "Sr2NI", "film": "Nd2O3", "fit": 1}, "method": "One abrupt interface between two stoichiometric slabs in vacuum, at 0 K, with the film strained to the substrate. Indices are on the axes of each space group's standard setting. Each crystal was relaxed beforehand in r²SCAN+rVV10 in VASP. The learned potential PET-MAD ranked its faces and endings, and with D3 chose the arrangement, and but for magnetic metals and some other magnets set the film's thinning and inner displacements and each slab's far face, which DFT holds as they are. r²SCAN+rVV10 in our DFT code (PAW, 480 eV, dipole correction) relaxed up to 6 Å on each side of the interface, and the same atoms of each slab alone, for up to three pairs of endings. The values are those of the pair with the highest work of separation less the cost of its two cuts, which is the potential's less what the bare slabs gain in DFT. Band edges are those of the unstrained bulk crystals in HSE06, plus any spin–orbit shift from r²SCAN in VASP, lined up by the atoms' potentials in each slab's middle, and followed to the interface along any field there.", "check_against_measurements": {"summary": "The valence offsets were compared with published measurements on 103 pairs, whatever face was measured, and the conduction offsets on 40, many of them derived from measured gaps. They were 0.91 and 0.93 eV off (root mean square). Half of the valence offsets were within 0.38 eV, but 19 missed by over 1 eV, and the worst by 3.9 eV. Sorted afterwards, those with a face that is said to be made neutral by a partly filled plane, or with a warning of a field, did no better than predicting no change, and those with a gap of over 6 eV were about 1.2 eV off. The work and the dipole are unchecked. About a fifth of the library was added after this comparison: most of its magnets, ordered alloys and semimetals, every crystal of over 24 atoms, and those with Pr, Nd or a noble gas.", "properties": {"valence offset": {"bar": "missed, with a mean error in a change of 0.92 eV, against a bar of 0.35 and 1.76 for predicting no change", "least_change_taken_as_resolved": "0.95 eV"}, "conduction offset": {"bar": "missed, with a mean error in a change of 0.70 eV, against a bar of 0.35 and 1.42 for predicting no change", "least_change_taken_as_resolved": "0.95 eV"}}}, "known_limit": "Our DFT code often warns that a k-mesh, which is shifted off Γ, lacks the crystal's symmetry. For 107 bulk crystals with that warning, the HSE06 gaps were within 0.1 eV of VASP's. Its effect on the slabs is untested.", "warnings": ["The 4f electrons of Nd are held in the core, as for a trivalent atom, by pslibrary's PAW files with an added f projector that was set by agreement with VASP.", "In real Nd₂O₃, 4f levels can lie inside this gap, which may then be narrower by half an eV or more, and neither code has them.", "Nothing tests how far the two crystals would react in time, or whether this interface could be grown. Other faces, endings or oxygen contents can give very different values."], "caution": "Some of these results are doubtful; see the notes after them.", "substrate": {"formula": "Sr2NI", "space_group": "R-3m", "lattice_lengths_A": [4.003, 4.003, 23.135], "face": "(0001)", "cells_in_the_ending": 2, "outer_planes_before_relaxing": "I, Sr₂ at 2.5 Å", "on_the_relaxed_bare_face": "each element's outermost atom lies at a depth of 0.0 Å for I, 2.4 Å for Sr and 3.7 Å for N", "hse06_gap_eV": 2.8, "r2scan_rvv10_gap_without_spin_orbit_coupling_eV": 2.2, "spin_orbit_coupling_included": true, "bare_ionisation_energy_eV": 5.94, "bare_electron_affinity_eV": 3.14}, "film": {"formula": "Nd2O3", "space_group": "P-3m1", "lattice_lengths_A": [3.841, 3.841, 5.984], "face": "(0001)", "cells_in_the_ending": 1, "outer_planes_before_relaxing": "O, Nd at 0.6 Å, O at 2.1 Å", "on_the_relaxed_bare_face": "each element's outermost atom lies at a depth of 0.0 Å for O and 0.7 Å for Nd", "note": "The lattice lengths are the unstrained crystal's, and the bare levels the strained film's.", "hse06_gap_eV": 5.27, "r2scan_rvv10_gap_without_spin_orbit_coupling_eV": 4.22, "spin_orbit_coupling_included": true, "bare_ionisation_energy_eV": 6.2, "bare_electron_affinity_eV": 0.93}, "fit": "2 cells of Nd₂O₃(0001) on 2 of Sr₂NI(0001), with [11-20] along [11-20], in 27.8 Å² and 64 atoms; the film is strained by +4.2% and +4.2% in the plane and −6.3% along its normal", "values": {"valence_offset_eV": -0.16, "conduction_offset_eV": 2.31, "work_of_separation_J_per_m2": 0.43, "shortest_distance_across_A": 3.34, "interface_dipole_eV": 0.1, "alignment": "straddling (type I), with the lower conduction edge in Sr₂NI and the higher valence edge in Sr₂NI"}, "standard_errors": {}, "definitions": {"valence_offset_eV": "The film's valence edge less the substrate's.", "conduction_offset_eV": "The film's conduction edge less the substrate's.", "work_of_separation_J_per_m2": "The energy to part the interface into two relaxed slabs, with the film still strained.", "shortest_distance_across_A": "The shortest distance between an atom of the substrate and one of the film.", "interface_dipole_eV": "How far joining raises the film's levels against the substrate's, from where a common vacuum level puts them."}, "search": ["the learned potential PET-MAD, with D3's dispersion, relaxed 32 placings, and has a work of separation of 0.44 J/m² for this one", "Sr₂NI(0001) is made neutral by a partly filled outer plane, and ends, before relaxing and in 2 cells of its face, in I, Sr₂ at 2.5 Å", "Nd₂O₃ ends, before relaxing and in one cell of its face, in O, Nd at 0.6 Å, O at 2.1 Å", "the potential has no spin, and was given La in place of Nd"], "other_endings": [], "bonding": "shortest distance across 3.34 Å (Nd–I, the film's atom first); contacts within 1.17 times their covalent radii and 0.7 Å of both atoms' shortest: Nd–I 10.8 per nm² at 3.34–3.71 Å", "structure": {"cell_A": [[-2.001, 3.466, 0.0], [-6.004, -3.466, 0.0], [0.0, 0.0, 60.48]], "symbols": "I Sr Sr N N Sr Sr I I Sr Sr N N Sr Sr I I Sr Sr N N Sr Sr I O Nd O Nd O O Nd O Nd O O Nd O Nd O O Nd O Nd O O Nd O Nd O O Nd O Nd O O Nd O Nd O O Nd O Nd O", "substrate_atoms": 24, "positions_from_the_learned_potential_A": [[-2.04, 1.14, 7.11], [-3.96, 0.02, 9.54], [-2.06, 3.43, 9.47], [-2.02, -1.16, 10.85], [-5.99, -1.14, 10.81], [-6.02, 1.15, 12.12], [-1.99, 1.16, 12.15], [-8.01, -0.0, 14.66], [-4.0, -0.0, 14.66], [-4.0, 2.31, 17.21], [-6.0, -1.16, 17.21], [-2.0, 1.16, 18.52], [-6.0, 1.16, 18.52], [-4.0, 0.0, 19.83], [-8.01, 0.0, 19.83], [-6.0, -1.16, 22.38], [-4.0, 2.31, 22.38], [-2.0, 1.16, 24.87], [-4.01, -2.31, 24.88], [-5.99, -3.45, 26.22], [-4.03, -0.02, 26.21], [-1.98, -1.14, 27.48], [-6.03, -1.17, 27.52], [-2.09, 1.11, 29.86], [-7.45, 0.32, 53.37], [-5.45, -0.84, 52.79], [-5.45, 1.47, 51.3], [-7.45, 0.32, 49.86], [-5.45, -0.84, 49.24], [-7.45, 0.32, 47.41], [-5.45, -0.84, 46.85], [-5.44, 1.47, 45.49], [-7.45, 0.32, 44.12], [-5.44, -0.84, 43.57], [-7.45, 0.32, 41.8], [-5.45, -0.84, 41.25], [-5.44, 1.47, 39.88], [-7.45, 0.32, 38.52], [-5.44, -0.84, 37.96], [-7.48, 0.3, 36.23], [-5.51, -0.87, 35.52], [-3.87, -2.23, 33.92], [-5.48, -3.14, 32.51], [-5.43, -0.82, 31.7], [-3.45, 0.32, 53.37], [-1.45, -0.84, 52.79], [-1.45, 1.47, 51.3], [-3.44, 0.32, 49.86], [-3.45, 2.63, 49.24], [-3.45, 0.32, 47.41], [-3.45, 2.63, 46.85], [-1.44, 1.47, 45.49], [-3.44, 0.32, 44.12], [-3.44, 2.63, 43.57], [-3.45, 0.32, 41.8], [-3.45, 2.63, 41.25], [-1.44, 1.47, 39.88], [-3.44, 0.32, 38.52], [-3.44, 2.63, 37.96], [-3.4, 0.35, 35.88], [-1.34, -0.77, 35.39], [-1.12, 1.64, 34.11], [-3.7, 0.18, 32.74], [-3.6, 2.54, 32.8]], "relaxed_positions_A": [[-2.04, 1.14, 7.11], [-3.96, 0.02, 9.54], [-2.06, 3.43, 9.47], [-2.02, -1.16, 10.85], [-5.99, -1.14, 10.81], [-6.02, 1.15, 12.12], [-1.99, 1.16, 12.15], [-8.01, 0.0, 14.66], [-4.0, 0.0, 14.66], [-4.0, 2.31, 17.21], [-6.0, -1.16, 17.21], [-2.0, 1.16, 18.52], [-6.0, 1.16, 18.52], [-4.0, 0.0, 19.83], [-8.01, 0.0, 19.83], [-6.0, -1.16, 22.38], [-4.0, 2.31, 22.38], [-1.98, 1.17, 24.93], [-4.0, -2.31, 24.93], [-5.98, -3.45, 26.26], [-4.02, -0.01, 26.23], [-1.98, -1.14, 27.52], [-6.0, -1.15, 27.61], [-2.08, 1.11, 29.86], [-7.49, 0.3, 53.01], [-5.49, -0.86, 52.44], [-5.49, 1.45, 50.94], [-7.49, 0.3, 49.5], [-5.49, -0.86, 48.89], [-7.49, 0.3, 47.05], [-5.49, -0.86, 46.5], [-5.48, 1.45, 45.14], [-7.49, 0.3, 43.77], [-5.49, -0.86, 43.22], [-7.49, 0.3, 41.45], [-5.49, -0.86, 40.89], [-5.48, 1.45, 39.53], [-7.49, 0.3, 38.16], [-5.49, -0.86, 37.61], [-7.51, 0.29, 35.92], [-5.54, -0.89, 35.27], [-3.88, -2.24, 33.75], [-5.48, -3.16, 32.37], [-5.42, -0.82, 31.5], [-3.49, 0.3, 53.01], [-1.49, -0.86, 52.44], [-1.49, 1.45, 50.94], [-3.49, 0.3, 49.5], [-3.49, 2.61, 48.89], [-3.49, 0.3, 47.05], [-3.49, 2.61, 46.5], [-1.48, 1.45, 45.14], [-3.49, 0.3, 43.77], [-3.48, 2.61, 43.22], [-3.49, 0.3, 41.45], [-3.49, 2.61, 40.89], [-1.48, 1.45, 39.53], [-3.49, 0.3, 38.16], [-3.48, 2.61, 37.61], [-3.44, 0.33, 35.51], [-1.36, -0.78, 35.14], [-1.12, 1.66, 33.83], [-3.71, 0.17, 32.63], [-3.62, 2.53, 32.68]], "largest_force_eV_per_A": 0.076}, "notes_on_the_results": {"warnings": ["Sr₂NI's bare levels, and so the dipole, are those of its partly filled plane, and may be far from a real surface's. So may the line-up, where the crystals hardly bond.", "In the slab of Nd₂O₃, the elements' potentials have shifted from the bulk's by amounts that differ by 0.29 eV, and their mean places its edges."]}, "run_times": ["structure search with the learned potential PET-MAD and D3 (64 atoms): 98 s on 16 vCPUs (Intel Xeon).", "r²SCAN+rVV10 potentials and edges of a bulk crystal in our DFT code, 2 runs (4 to 5 atoms): 5 to 8 s each on 16 vCPUs (AMD EPYC).", "HSE06 band edges of a bulk crystal in our DFT code (4 atoms): 7 s on 16 vCPUs (AMD EPYC).", "HSE06 band edges of a bulk crystal in our DFT code (5 atoms): 29 s on 16 vCPUs (AMD EPYC).", "r²SCAN+rVV10 relaxation of a slab in our DFT code, 3 runs (24 to 64 atoms): 31 to 170 s each on 16 vCPUs (AMD EPYC, Intel Xeon).", "r²SCAN+rVV10 single point of a slab in our DFT code, 3 runs (24 to 64 atoms): 42 to 67 s each on 16 vCPUs (AMD EPYC, Intel Xeon)."]}